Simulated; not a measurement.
{"series": "added HX (3.3 per nm²), on amorphous HfO₂ with 6.7 OH per nm²", "what_changes": "the halogen X", "about": "These values are gathered from the members' own records, and the series may have further members that aren't given here. A pair of members is compared in the methods that have both. The methods disagree on it if two put it in opposite orders, each by more than any stated margin, and it's otherwise too close to tell if one is within that margin. Signs are counted likewise. A percentage is null where the mean size is within the margin. Agreement between methods doesn't show that they're right.", "quantities": [{"quantity": "the mean energy of HX(g) → HX(surface, split or whole), in eV", "methods_and_checks": ["r²SCAN+rVV10, on the lowest structures that a search on learned potentials and DFT's relaxations found. A mean or a change counts from the starting surface. RPBE, rev-vdW-DF2 and HSE06 are single points on the r²SCAN+rVV10 structures and lattice, and of those only rev-vdW-DF2 has dispersion. The cell keeps the untreated lattice, so a modified layer can be strained. Energies have no zero-point, thermal or spin–orbit terms, and none is a barrier. These values haven't been checked against measurements."], "members": [{"member": "F", "note": "Back bonds broken in the cell: 6 (4 of them to the starting surface's bridging OH, NHₓ or F). Added atoms that lie beneath a neighbour, other than H on N, O or a halogen: 1. Atoms other than H, N, O, S and halogens that lie over 1.2 Å from the starting places that they best match: 1 Hf (up to 1.9 Å). Still whole: 0 of the 4 HF. New bonds among the surface's own atoms: 3 Hf–O. New bonds to the starting surface's terminal groups aren't counted, though those can take part. Formed, and still on the surface: 3 H₂O (3 bonded to an atom of the surface).", "r²SCAN+rVV10": -1.55, "RPBE": -0.99, "rev-vdW-DF2": -1.37, "HSE06": -1.26}, {"member": "Cl", "note": "Back bonds broken in the cell: 2 (2 of them to the starting surface's bridging OH, NHₓ or F). Added atoms that lie beneath a neighbour, other than H on N, O or a halogen: 0. Still whole: 0 of the 4 HCl. New bonds among the surface's own atoms: 2 Hf–O. Formed, and still on the surface: 3 H₂O (3 bonded to an atom of the surface).", "r²SCAN+rVV10": -1.49, "RPBE": -0.69, "rev-vdW-DF2": -1.29, "HSE06": -1.12}], "agreement": {"margin": 0.03, "all methods": {"on_each_member's_sign": {"agree": 2, "disagree": 0}, "on_each_pair's_order": {"agree": 1, "disagree": 0}}, "RPBE against r²SCAN+rVV10": {"on_each_member's_sign": {"agree": 2, "disagree": 0}, "on_each_pair's_order": {"agree": 1, "disagree": 0}, "mean_difference": 0.68, "mean_absolute_difference_as_percent_of_the_mean_size": 44.7, "mean_absolute_difference_in_changes_between_members_as_percent_of_their_mean_size": 400.0}, "rev-vdW-DF2 against r²SCAN+rVV10": {"on_each_member's_sign": {"agree": 2, "disagree": 0}, "on_each_pair's_order": {"agree": 1, "disagree": 0}, "mean_difference": 0.19, "mean_absolute_difference_as_percent_of_the_mean_size": 12.5, "mean_absolute_difference_in_changes_between_members_as_percent_of_their_mean_size": 33.3}, "HSE06 against r²SCAN+rVV10": {"on_each_member's_sign": {"agree": 2, "disagree": 0}, "on_each_pair's_order": {"agree": 1, "disagree": 0}, "mean_difference": 0.33, "mean_absolute_difference_as_percent_of_the_mean_size": 21.7, "mean_absolute_difference_in_changes_between_members_as_percent_of_their_mean_size": 133.3}}}, {"quantity": "the rise of the vacuum level over the slab's inside, in eV", "methods_and_checks": ["r²SCAN+rVV10, on the lowest structures that a search on learned potentials and DFT's relaxations found. A mean or a change counts from the starting surface. RPBE, rev-vdW-DF2 and HSE06 are single points on the r²SCAN+rVV10 structures and lattice, and of those only rev-vdW-DF2 has dispersion. The cell keeps the untreated lattice, so a modified layer can be strained. Energies have no zero-point, thermal or spin–orbit terms, and none is a barrier. These values haven't been checked against measurements. A rebuilt layer's shift of levels depends on the structure that its search ended in, which all the methods share. In 76 such layers a second search moved it by a mean 22% (0.24 eV) in r²SCAN+rVV10, and by up to 2 eV, with a change of sign. It moved 78 plain overlayers' shifts by a mean 4%, and seven of those by 0.05 to 0.5 eV."], "members": [{"member": "F", "r²SCAN+rVV10": 0.48, "RPBE": 0.46, "rev-vdW-DF2": 0.47, "HSE06": 0.49}, {"member": "Cl", "r²SCAN+rVV10": 0.86, "RPBE": 0.87, "rev-vdW-DF2": 0.83, "HSE06": 0.86}], "agreement": {"margin": 0.03, "all methods": {"on_each_member's_sign": {"agree": 2, "disagree": 0}, "on_each_pair's_order": {"agree": 1, "disagree": 0}}, "RPBE against r²SCAN+rVV10": {"on_each_member's_sign": {"agree": 2, "disagree": 0}, "on_each_pair's_order": {"agree": 1, "disagree": 0}, "mean_difference": -0.005, "mean_absolute_difference_as_percent_of_the_mean_size": 2.2, "mean_absolute_difference_in_changes_between_members_as_percent_of_their_mean_size": 7.9}, "rev-vdW-DF2 against r²SCAN+rVV10": {"on_each_member's_sign": {"agree": 2, "disagree": 0}, "on_each_pair's_order": {"agree": 1, "disagree": 0}, "mean_difference": -0.02, "mean_absolute_difference_as_percent_of_the_mean_size": 3.0, "mean_absolute_difference_in_changes_between_members_as_percent_of_their_mean_size": 5.3}, "HSE06 against r²SCAN+rVV10": {"on_each_member's_sign": {"agree": 2, "disagree": 0}, "on_each_pair's_order": {"agree": 1, "disagree": 0}, "mean_difference": 0.005, "mean_absolute_difference_as_percent_of_the_mean_size": 0.7, "mean_absolute_difference_in_changes_between_members_as_percent_of_their_mean_size": 2.6}}}, {"quantity": "the energy to take off H₂O(g), in eV", "methods_and_checks": ["r²SCAN+rVV10. Each value is one local removal from the lowest structure that a search found, with ligands from within 5 Å. What stays behind was only relaxed, so a value is an upper bound, and can jump by several eV between members with the atom that was within reach and how well its hole heals. All the methods share those structures, so their agreement doesn't make such a jump a trend in etching. None has been checked against a measurement. RPBE, rev-vdW-DF2 and HSE06 are single points on the r²SCAN+rVV10 structures and lattice, and of those only rev-vdW-DF2 has dispersion. The cell keeps the untreated lattice, so a modified layer can be strained. Energies have no zero-point, thermal or spin–orbit terms, and none is a barrier."], "members": [{"member": "F", "note": "Bonds cut: 1 Hf–O. It had 2 of its 2 ligands already.", "r²SCAN+rVV10": 0.95, "RPBE": 0.36, "rev-vdW-DF2": 0.82, "HSE06": 0.65}, {"member": "Cl", "note": "Bonds cut: 1 Hf–O. It had 2 of its 2 ligands already.", "r²SCAN+rVV10": 1.04, "RPBE": 0.17, "rev-vdW-DF2": 0.88, "HSE06": 0.58}], "agreement": {"margin": 0.03, "all methods": {"on_each_member's_sign": {"agree": 2, "disagree": 0}, "on_each_pair's_order": {"agree": 0, "disagree": 1}}, "RPBE against r²SCAN+rVV10": {"on_each_member's_sign": {"agree": 2, "disagree": 0}, "on_each_pair's_order": {"agree": 0, "disagree": 1}, "mean_difference": -0.73, "mean_absolute_difference_as_percent_of_the_mean_size": 73.4, "mean_absolute_difference_in_changes_between_members_as_percent_of_their_mean_size": 311.1}, "rev-vdW-DF2 against r²SCAN+rVV10": {"on_each_member's_sign": {"agree": 2, "disagree": 0}, "on_each_pair's_order": {"agree": 1, "disagree": 0}, "mean_difference": -0.145, "mean_absolute_difference_as_percent_of_the_mean_size": 14.6, "mean_absolute_difference_in_changes_between_members_as_percent_of_their_mean_size": 33.3}, "HSE06 against r²SCAN+rVV10": {"on_each_member's_sign": {"agree": 2, "disagree": 0}, "on_each_pair's_order": {"agree": 0, "disagree": 1}, "mean_difference": -0.38, "mean_absolute_difference_as_percent_of_the_mean_size": 38.2, "mean_absolute_difference_in_changes_between_members_as_percent_of_their_mean_size": 177.8}}}]}